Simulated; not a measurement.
{"formula": "Y3RuIr2", "space_group": "P-3m1", "property": "plasma frequency and Fermi velocity", "method": {"name": "r²SCAN", "program": "The DFT code and BoltzTraP2 26.3.1", "known_error": "In our tests on 28 metals, its plasma frequencies missed the measured ones by 13% in the median and were mostly too high, most of all in the magnets Fe and FeSn, at 1.7 and 2.6 times the measured."}, "notes": ["BoltzTraP2 interpolated the bands from 1238 irreducible k-points. The sums over the Fermi surface are at 300 K, without spin–orbit coupling. The plasma frequency is Drude's, unscreened. All electrons are taken to have one mean free path λ, which isn't calculated. Correlations that make electrons heavier are left out."], "structure": {"cell": {"a": 4.816, "c": 5.901}, "sites": [["Y", "1a", 0, 0, 0], ["Y", "2d", "1/3", "2/3", 0.3337], ["Ru", "1b", 0, 0, 0.5], ["Ir", "2d", "1/3", "2/3", 0.8302]], "relaxed_in": "r²SCAN", "starting_structure": "a guess, made by putting other elements into another crystal's structure, and relaxing or resizing it with learned potentials"}, "values": {"plasma_frequency_eV": 5.78, "rms_fermi_velocity_1e5_m_per_s": 8.28, "resistivity_times_mean_free_path_1e-16_ohm_m2": 12.7, "lowest_plasma_frequency_eV": 5.76, "highest_plasma_frequency_eV": 5.82, "resistivity_times_mean_free_path_along_best_axis_1e-16_ohm_m2": 12.5, "resistivity_times_mean_free_path_along_worst_axis_1e-16_ohm_m2": 12.8}, "ground_state": {"method": "r²SCAN", "program": "dft", "energy_above_hull_meV_per_atom": 21, "magnetic_order": "none"}, "notes_on_the_results": {"notes": ["The plasma frequency is 5.76 eV in the ab plane and 5.82 along c, with a root mean square of 5.78. On their own k-mesh, these sums have 0.37 states per eV and atom at the Fermi level.", "The resistivity times λ is 12.8 × 10⁻¹⁶ Ω m² in the ab plane and 12.5 along c, with a harmonic mean of 12.7."]}, "run_times": {"this_property": ["r²SCAN single point with band energies, 2 runs (6 atoms, 448 k-points): 13 s (bands at 94 k-points) and 15 s (bands at 210 k-points) on 4 vCPUs (AMD EPYC).", "r²SCAN single point with band energies, 5 runs (6 atoms, 448 k-points): from 8 s (bands at 320 k-points) to 12 s (bands at 1,238 k-points) on 16 vCPUs (AMD EPYC), summing to 46 s.", "BoltzTraP2, band interpolation and Boltzmann transport, 4 runs (6 atoms, 5 bands): from 9 s (94 irreducible k-points) to 16 s (1,238 irreducible k-points) on 4 vCPUs (Intel Xeon), summing to 47 s.", "Together these used 17 vCPU-minutes."]}}